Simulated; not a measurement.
{"formula": "RaAt2", "space_group": "Fm-3m", "property": "orbital make-up of the electronic states", "method": {"name": "r²SCAN+rVV10, with Löwdin's projections of the states", "program": "our DFT code", "known_error": "In our tests on 61 crystals, our DFT code and VASP agreed within 0.05 eV on a centre and 1 point on a share nine times in ten, but another choice of orbitals often changes a share by 10 to 60% of itself, and typically moves a centre by 0.1 eV, or by 0.3 for an early metal's d and 0.7 for a metal's p."}, "notes": ["Our DFT code projects the states on free atoms' orbitals, made orthogonal by Löwdin's method, and our own script averages over energy, so counts and shares are approximate.", "A shell's centre is the mean energy of the middle 80% of its filled states, over all its element's atoms, and its marks are the means around their 10% and 90% points. Its count includes its share of the bonds, so a formally empty shell has one too.", "Energies are from the valence-band top, and states are counted down to −17 eV. A shell may have gaps between its marks, so its centre is a mean and needn't be a level. Weight in a distant band can pull a mark far out, and the centre too.", "The shares of the highest filled and the lowest empty state are means over any states that are degenerate with them. Those within 0.3 eV can differ, since a flatter band nearby can outweigh that state.", "The empty d shell of Ra is projected on for the shares, and not for the counts.", "The d shell of Ra is wide enough to take in part of the neighbours' states, so its weight in the filled states can be too high.", "These states are calculated without spin–orbit coupling, which would split At 6p.", "The remaining notes are on the crystal's structure and ground state.", "Nearly all the compounds of At and Ra from which the hull is built are copies of like elements' compounds, so a missing competing phase is likelier than usual.", "Spin–orbit coupling, left out unless a result names it, is strong in At. In our r²SCAN tests it raised four astatides' formation energies by 0.2 eV per At atom, lowered KAtF₄'s by as much, and narrowed the astatides' gaps by up to 0.9 eV.", "The gap in r²SCAN+rVV10 is typically 20 to 30% too narrow, by our tests.", "With spin–orbit coupling a gap in r²SCAN+rVV10 is usually too narrow, so it needn't be nearer the real one than the gap without."], "caution": "Some of these results are doubtful; see the notes after them.", "structure": {"cell": {"a": 8.629}, "sites": [["Ra", "4a", 0, 0, 0], ["At", "8c", 0.25, 0.25, 0.25]], "relaxed_in": "r²SCAN+rVV10", "starting_structure": "a guess, made by putting other elements into another crystal's structure, with its cell estimated from like compounds, by learned potentials and a fit to DFT's volumes"}, "values": {"filled_shells": {"At 6p": {"electrons_per_atom": 5.7, "centre_eV": -1.22, "lower_mark_eV": -2.1, "upper_mark_eV": -0.3}}, "shares_within_0.3_eV_of_the_valence_band_top_percent": {"At 6p": 96, "Ra 6d": 3, "the rest": 1}, "shares_within_0.3_eV_of_the_conduction_band_bottom_percent": {"At 6p": 3, "Ra 6d": 1, "the rest": 96}, "shares_of_the_highest_filled_state_percent": {"At 6p": 99, "the rest": 1}, "shares_of_the_lowest_empty_state_percent": {"the rest": 100}}, "ground_state": {"method": "r²SCAN+rVV10", "program": "our DFT code", "energy_above_hull_meV_per_atom": 39, "magnetic_order": "none"}, "notes_on_the_results": {"notes": ["The rest of the states lies in shells that aren't named, such as most elements' outer s, or in no orbital, as between the atoms. At the conduction-band bottom it is so large that the named shells are a poor description. Most metals' empty p shells aren't projected on, so their neighbours' counts and shares take in part of that weight.", "The remaining notes are on the crystal's structure and ground state.", "The crystal lies 39 meV per atom above another structure of this formula, one built by analogy with a form of BaI₂, in space group Pnma."]}, "run_times": {"this_property": ["Our DFT code, r²SCAN+rVV10 single point with density of states, 2 runs (3 atoms, 5×5×5 k-mesh, 11×11×11 k-mesh for the density of states): 11 to 30 s each on 4 vCPUs.", "Of these, the runs added for the analysis of the shells (methods run: r²SCAN+rVV10) used 2.0 vCPU-minutes.", "Of these, the runs added for the analysis of the band edges (methods run: r²SCAN+rVV10) used 44 vCPU-seconds.", "A calculation may also rest on runs that weren't added for it."]}}